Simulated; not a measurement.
{"material": "amorphous Si₈₅Sc₁₀Y₅ oxide", "family": "silicate, aluminate and oxynitride glasses", "design": {"Al": 0, "Mg": 0, "Sr": 0, "La": 0, "Y": 5, "Sc": 10, "Ta": 0, "Ti": 0, "nitrogen": 0}, "nominal_atomic_percent": {"Si": 29.06, "Sc": 3.42, "Y": 1.71, "O": 65.81}, "method": "One small cell of this glass, which a learned potential quenched from the melt. r²SCAN in the DFT code relaxed the atoms without spin, in a cell whose volume the potential had set, and HSE06 was run on the result. A gap lies between a cell's highest filled and lowest empty levels at Γ, so tail and defect states count. The formation energy is from the elements' crystals and O₂ and N₂ molecules, with no correction. The quench is many orders of magnitude faster than any real melt's, and the glass has no hydrogen or pores, so a deposited film may be denser or lighter. This composition may crystallise or unmix when it is really melted.", "check_against_measurements": "None of these values has been checked against measurements.", "atoms_in_the_cell": {"O": 52, "Sc": 2, "Si": 23, "Y": 2}, "shows_crystalline_order": false, "formation_energy_ev_per_atom": -3.022, "r2scan_gap_ev": 4.984, "hse06_gap_ev": 6.242, "relaxation": {"converged": true, "steps": 7, "energy_change_ev": -0.087, "largest_force_left_ev_per_angstrom": 0.046}, "structure_from_the_learned_potential": {"cubic_cell_side_angstrom": 10.629, "positions_angstrom": {"O": [[3.346, 3.396, 7.222], [6.076, 9.323, 6.724], [3.744, 3.927, 4.659], [1.804, 1.632, 10.308], [3.832, 1.043, 3.959], [8.467, 6.024, 4.546], [1.36, 4.05, 9.877], [6.109, 5.29, 9.054], [7.673, 4.039, 3.044], [10.408, 2.523, 0.918], [3.219, 10.151, 10.422], [10.245, 4.04, 3.775], [3.687, 9.517, 7.465], [4.674, 5.999, 0.569], [7.928, 3.043, 7.004], [1.46, 8.747, 6.316], [6.126, 3.98, 0.864], [3.724, 8.218, 1.349], [10.122, 5.896, 10.204], [0.568, 9.699, 10.443], [4.882, 10.512, 1.836], [10.284, 2.468, 8.244], [2.069, 3.553, 1.777], [4.959, 7.213, 7.73], [9.504, 1.558, 3.19], [9.324, 8.079, 0.745], [2.733, 6.222, 2.622], [10.025, 2.18, 5.691], [5.908, 2.079, 2.838], [7.583, 0.62, 6.017], [7.361, 6.567, 6.946], [5.394, 4.913, 6.504], [1.823, 9.969, 3.763], [1.379, 2.083, 4.012], [1.361, 5.925, 5.303], [6.458, 1.182, 8.299], [10.144, 4.551, 6.695], [5.656, 9.275, 10.28], [1.129, 6.025, 8.107], [2.118, 6.472, 10.618], [4.177, 8.041, 5.263], [1.657, 0.107, 8.352], [8.645, 9.685, 9.382], [2.228, 0.705, 6.044], [7.986, 8.574, 5.234], [9.435, 5.828, 2.101], [7.485, 6.198, 0.384], [9.884, 7.105, 6.453], [6.143, 10.276, 4.106], [5.545, 2.384, 6.054], [7.891, 2.178, 1.171], [9.296, 0.016, 1.152]], "Sc": [[2.223, 4.446, 3.601], [6.771, 9.979, 8.847]], "Si": [[9.536, 3.071, 6.982], [9.573, 9.513, 0.041], [6.989, 9.859, 5.429], [5.206, 0.657, 3.198], [0.387, 5.933, 6.625], [6.092, 5.388, 0.053], [1.028, 5.677, 9.701], [6.846, 3.083, 1.997], [6.831, 1.833, 6.881], [8.403, 7.076, 5.798], [2.202, 9.961, 6.985], [4.654, 8.442, 6.724], [5.98, 5.942, 7.568], [10.406, 2.437, 4.171], [8.926, 5.002, 3.387], [1.781, 10.623, 9.994], [2.309, 0.726, 4.372], [4.435, 9.509, 0.655], [9.297, 1.546, 1.576], [9.061, 6.501, 0.666], [4.463, 3.639, 6.083], [3.296, 6.664, 1.137], [1.276, 2.978, 0.534]], "Y": [[1.74, 2.41, 8.038], [2.222, 7.897, 4.42]]}}, "structure_relaxed_by_dft": {"cubic_cell_side_angstrom": 10.629, "positions_angstrom": {"O": [[3.318, 3.41, 7.098], [6.092, 9.317, 6.742], [3.819, 3.967, 4.58], [1.818, 1.625, 10.326], [3.846, 1.065, 4.026], [8.48, 6.022, 4.551], [1.362, 4.028, 9.878], [6.118, 5.266, 9.041], [7.665, 4.06, 3.02], [10.399, 2.502, 0.887], [3.17, 10.13, 10.482], [10.244, 4.038, 3.744], [3.717, 9.524, 7.511], [4.7, 6.012, 0.546], [7.925, 3.034, 7.057], [1.511, 8.741, 6.332], [6.101, 3.964, 0.856], [3.72, 8.202, 1.371], [10.138, 5.884, 10.221], [0.514, 9.728, 10.449], [4.835, 10.514, 1.883], [10.347, 2.463, 8.165], [2.066, 3.53, 1.775], [4.975, 7.218, 7.747], [9.545, 1.533, 3.154], [9.309, 8.075, 0.727], [2.747, 6.199, 2.599], [9.947, 2.184, 5.64], [5.912, 2.083, 2.851], [7.592, 0.608, 6.048], [7.368, 6.569, 6.945], [5.399, 4.936, 6.484], [1.838, 10.0, 3.791], [1.395, 2.115, 4.068], [1.376, 5.922, 5.304], [6.407, 1.188, 8.301], [10.108, 4.561, 6.639], [5.627, 9.301, 10.304], [1.109, 5.983, 8.099], [2.136, 6.446, 10.602], [4.172, 8.083, 5.287], [1.662, 0.079, 8.38], [8.598, 9.675, 9.357], [2.242, 0.704, 6.093], [7.989, 8.577, 5.233], [9.443, 5.857, 2.113], [7.5, 6.16, 0.38], [9.889, 7.113, 6.45], [6.136, 10.291, 4.138], [5.565, 2.4, 6.037], [7.878, 2.185, 1.167], [9.21, 0.007, 1.136]], "Sc": [[2.261, 4.459, 3.585], [6.727, 9.988, 8.847]], "Si": [[9.538, 3.073, 6.953], [9.521, 9.515, 0.02], [6.992, 9.861, 5.446], [5.2, 0.674, 3.238], [0.378, 5.921, 6.603], [6.101, 5.371, 0.039], [1.034, 5.655, 9.694], [6.839, 3.089, 1.995], [6.829, 1.833, 6.89], [8.407, 7.077, 5.8], [2.228, 9.951, 7.02], [4.665, 8.451, 6.746], [5.984, 5.947, 7.565], [10.41, 2.44, 4.148], [8.925, 5.006, 3.381], [1.756, 10.621, 10.016], [2.315, 0.744, 4.42], [4.412, 9.51, 0.691], [9.285, 1.538, 1.553], [9.066, 6.49, 0.666], [4.49, 3.66, 6.029], [3.314, 6.649, 1.122], [1.272, 2.967, 0.536]], "Y": [[1.807, 2.381, 8.05], [2.238, 7.929, 4.434]]}}, "run_times": ["a learned potential's quench at 7 K/ps in LAMMPS, 4 melts to a run, 4 runs (398 to 400 atoms): 4,187 to 4,237 s each on 4 vCPUs (AMD EPYC).", "a learned potential's quench of 6 small cells in LAMMPS (79 atoms): 218 s on 4 vCPUs (AMD EPYC).", "r²SCAN relaxation, 6 runs (79 atoms): 34 to 52 s each on 16 vCPUs (AMD EPYC, Intel Xeon).", "r²SCAN single point, 6 runs (79 atoms): 10 to 12 s each on 16 vCPUs (AMD EPYC).", "HSE06 single point, 6 runs (79 atoms): 21 to 22 s each on 16 vCPUs (AMD EPYC)."]}